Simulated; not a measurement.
{"material": "Pnma IrSi(101) on Pnma SnS(100)", "family": "metals on semiconductors and insulators", "design": {"substrate": "SnS", "film": "IrSi", "fit": 1}, "method": "One abrupt interface between two stoichiometric slabs in vacuum, at 0 K, with the film strained to the substrate. Indices are on the axes of each space group's standard setting. Each crystal was relaxed beforehand in r²SCAN+rVV10 in VASP. The learned potential PET-MAD ranked its faces and endings, and with D3 chose the arrangement, and but for magnetic metals and some other magnets set the film's thinning and inner displacements and each slab's far face, which DFT holds as they are. r²SCAN+rVV10 in our DFT code (PAW, 480 eV, dipole correction) relaxed up to 6 Å on each side of the interface, and the same atoms of each slab alone, for up to three pairs of endings. The values are those of the pair with the highest work of separation less the cost of its two cuts, which is the potential's less what the bare slabs gain in DFT. That pair's bare film is then compared, by its shape, with a table, made once beforehand, of the substrates that this library's calculations relaxed for the same cut of its face. Here the most like of them lies clearly above the lowest in a cell that tiles this one, of those with no more paired anions. So the film is also started from that lowest slab, strained to fit, and relaxed and run in the same way as the search's. It ends 0.14 J/m² lower, so the work of separation, the film's bare levels and the dipole are that film's. Band edges are those of the unstrained bulk crystals in HSE06, plus any spin–orbit shift, lined up by the atoms' potentials in each slab's middle, and followed to the interface along any field there. The spin–orbit shifts of SnS are from r²SCAN in VASP.", "check_against_measurements": {"summary": "The barriers were compared with published measurements on 249 pairs, whatever face was measured and with a pair's two barriers related by its measured gap, and were 0.45 eV off for electrons and 0.53 for holes (root mean square), with the largest misses on wide gaps. Their differences between two substrates under one metal beat predicting none, though for electrons only narrowly without the gaps of over 5 eV, but those between two metals on one substrate didn't: they were 0.44 eV off against 0.38, though 70% of those measured at 0.2 eV or more had the right sign. The works were compared with those of 62 pairs, mostly from liquid drops on ceramics or glass and then raised by 28% (the median by which the solid metals' calculated surface energies exceed their liquids' measured surface tensions), and were 0.76 J/m² too high on average, most of all on nitrides, SiC and diamond, and their differences were worse than predicting none (1.04 against 0.54 J/m²). The dipole is unchecked. Where two metals' barriers were calculated to differ by 0.65 eV or more, the measured difference was typically a third of that, so a ranking of metals is the calculation's, and may not hold in real contacts. The 25 electron barriers that were calculated at 0.6 eV or less, with 1.5 eV or more for holes, were 0.5 eV too low on average. About a fifth of the library was added after this comparison: most of its magnets, ordered alloys and semimetals, every crystal of over 24 atoms, and those with Pr, Nd or a noble gas. Eleven electron barriers with those metals, seven of them Cr's, were then 0.77 eV off, or 0.43 without Cr on BN, which was 2.2 eV too low. Three more were stopped unfinished.", "properties": {"electron barrier": {"bar": "missed, with an error in a change of substrate of 0.63 eV, against a bar of 0.40 and 1.31 for predicting no change", "least_change_taken_as_resolved": "0.65 eV"}, "hole barrier": {"bar": "missed, with an error in a change of substrate of 0.80 eV, against a bar of 0.40 and 1.71 for predicting no change", "least_change_taken_as_resolved": "0.8 eV"}}, "failed": {"a barrier's change between two metals on one substrate": "an error of 0.44 eV, against a bar of 0.40 and 0.38 for predicting no change", "work of separation": "an error in a change of 1.04 J/m², against a bar of 0.45 and 0.54 for predicting no change"}}, "known_limit": "Against measurements of liquid metals on crystals with a gap, this method's works of separation did worse than predicting no change. They are those of ideal, clean faces, and can be many times the measured ones, above all on diamond, SiC and nitrides.", "warnings": ["Nothing tests how far the two crystals would react in time, or whether this interface could be grown. Other faces, endings or oxygen contents can give very different values."], "caution": "Some of these results are doubtful; see the notes after them.", "substrate": {"formula": "SnS", "space_group": "Pnma", "lattice_lengths_A": [11.164, 3.962, 4.426], "face": "(100)", "cells_in_the_ending": 1, "outer_planes_before_relaxing": "Sn, S at 0.3 Å, S at 2.6 Å, Sn at 2.9 Å", "on_the_relaxed_bare_face": "each element's outermost atom lies at a depth of 0.0 Å for Sn and 0.4 Å for S", "hse06_gap_eV": 1.13, "r2scan_rvv10_gap_without_spin_orbit_coupling_eV": 1.05, "spin_orbit_coupling_included": true, "bare_ionisation_energy_eV": 4.7, "bare_electron_affinity_eV": 3.57}, "film": {"formula": "IrSi", "space_group": "Pnma", "lattice_lengths_A": [5.529, 3.248, 6.244], "face": "(101)", "cells_in_the_ending": 1, "outer_planes_before_relaxing": "Si, Ir₂Si at 0.7 Å, Ir₂Si at 2.5 Å", "on_the_relaxed_bare_face": "each element's outermost atom lies at a depth of 0.0 Å for Si and 0.4 Å for Ir", "note": "The lattice lengths are the unstrained crystal's, and the bare levels the strained film's.", "bare_work_function_eV": 5.27}, "fit": "4 cells of IrSi(101) on 6 of SnS(100), with [11-1] along [001], in 105.2 Å² and 192 atoms; the film is strained by −0.4% and −2.5% in the plane and +1.6% along its normal", "values": {"electron_barrier_eV": 0.61, "hole_barrier_eV": 0.52, "work_of_separation_J_per_m2": 0.79, "shortest_distance_across_A": 2.28, "interface_dipole_eV": 1.08}, "standard_errors": {}, "definitions": {"electron_barrier_eV": "The substrate's conduction edge less the Fermi level.", "hole_barrier_eV": "The Fermi level less the substrate's valence edge.", "work_of_separation_J_per_m2": "The energy to part the interface into two relaxed slabs, with the film still strained.", "shortest_distance_across_A": "The shortest distance between an atom of the substrate and one of the film.", "interface_dipole_eV": "How far joining raises the film's levels against the substrate's, from where a common vacuum level puts them."}, "search": ["the learned potential PET-MAD, with D3's dispersion, relaxed 32 placings, and has a work of separation of 0.87 J/m² for this one, against its own bare slabs", "SnS ends, before relaxing and in one cell of its face, in Sn, S at 0.3 Å, S at 2.6 Å, Sn at 2.9 Å", "IrSi ends, before relaxing and in one cell of its face, in Si, Ir₂Si at 0.7 Å, Ir₂Si at 2.5 Å"], "other_endings": [], "bonding": "shortest distance across 2.28 Å (Si–S, the film's atom first); contacts within 1.17 times their covalent radii and 0.7 Å of both atoms' shortest: Si–S 1.9 per nm² at 2.28–2.33 Å, Si–Sn 3.8 per nm² at 2.65–2.90 Å, Ir–Sn 5.7 per nm² at 2.68–3.04 Å", "structure": {"cell_A": [[0.0, 8.852, 0.0], [-11.887, -4.426, 0.0], [0.0, 0.0, 48.0]], "symbols": "Sn S S Sn Sn S S Sn Sn S S Sn Sn S S Sn Sn S S Sn Sn S S Sn Sn S S Sn Sn S S Sn Sn S S Sn Sn S S Sn Sn S S Sn Sn S S Sn Sn S S Sn Sn S S Sn Sn S S Sn Sn S S Sn Sn S S Sn Sn S S Sn Sn S S Sn Sn S S Sn Sn S S Sn Sn S S Sn Sn S S Sn Sn S S Sn Si Si Ir Ir Ir Ir Si Si Si Si Ir Ir Ir Ir Si Si Si Si Ir Ir Ir Ir Si Si Si Si Ir Ir Ir Ir Si Si Si Si Ir Ir Ir Ir Si Si Si Si Ir Ir Ir Ir Si Si Si Si Ir Ir Ir Ir Si Si Si Si Ir Ir Ir Ir Si Si Si Si Ir Ir Ir Ir Si Si Si Si Ir Ir Ir Ir Si Si Si Si Ir Ir Ir Ir Si Si Si Si Ir Ir Ir Ir Si Si", "substrate_atoms": 96, "positions_from_the_learned_potential_A": [[-4.96, 3.97, 7.3], [-6.94, 2.23, 7.67], [-4.96, 4.43, 9.87], [-6.94, 1.74, 10.22], [-4.95, 2.77, 12.91], [-6.93, 0.07, 13.26], [-4.95, 2.28, 15.5], [-6.93, 0.56, 15.85], [-4.95, 3.87, 18.5], [-6.93, 2.14, 18.84], [-4.95, 4.36, 21.09], [-6.93, 1.66, 21.43], [-4.9, 2.84, 24.1], [-7.03, 0.02, 24.6], [-5.03, 2.14, 26.7], [-7.05, 0.51, 27.12], [-4.96, -0.46, 7.3], [-6.94, -2.19, 7.67], [-4.96, 0.01, 9.87], [-6.94, 6.16, 10.22], [-4.95, -1.66, 12.91], [-6.93, 4.5, 13.26], [-4.95, 6.71, 15.5], [-6.93, 4.98, 15.85], [-4.95, -0.56, 18.5], [-6.93, -2.28, 18.84], [-4.95, -0.07, 21.09], [-6.93, 6.08, 21.43], [-4.99, -1.74, 24.19], [-6.86, 4.52, 24.65], [-4.87, 6.98, 26.88], [-7.11, 4.34, 27.3], [-1.0, 3.97, 7.3], [-2.98, 2.23, 7.67], [-1.0, 4.43, 9.87], [-2.98, 1.74, 10.22], [-0.99, 2.77, 12.91], [-2.97, 0.07, 13.26], [-0.99, 2.28, 15.5], [-2.97, 0.56, 15.85], [-0.99, 3.87, 18.5], [-2.97, 2.14, 18.84], [-0.99, 4.36, 21.09], [-2.97, 1.66, 21.43], [-1.03, 2.95, 24.0], [-3.03, 0.02, 24.22], [-1.14, 2.3, 26.52], [-2.99, 0.43, 26.78], [-1.0, 8.39, 7.3], [-2.98, 6.66, 7.67], [-1.0, 0.01, 9.87], [-2.98, 6.16, 10.22], [-0.99, 7.2, 12.91], [-2.97, 4.5, 13.26], [-0.99, 6.71, 15.5], [-2.97, 4.98, 15.85], [-0.99, 8.3, 18.5], [-2.97, 6.57, 18.84], [-0.99, -0.07, 21.09], [-2.97, 6.08, 21.43], [-0.94, 7.19, 23.94], [-3.01, 4.59, 24.38], [-0.96, 7.24, 26.48], [-3.02, 5.19, 27.64], [-8.92, -0.46, 7.3], [-10.9, -2.19, 7.67], [-8.92, 0.01, 9.87], [-10.91, -2.69, 10.22], [-8.91, -1.66, 12.91], [-10.9, 4.5, 13.26], [-8.91, -2.14, 15.5], [-10.9, -3.87, 15.85], [-8.91, -0.56, 18.5], [-10.9, -2.28, 18.84], [-8.91, -0.07, 21.09], [-10.9, -2.77, 21.43], [-9.07, -1.52, 23.98], [-10.78, 4.53, 24.28], [-8.76, -2.48, 26.95], [-11.19, -3.88, 26.75], [-8.92, 3.97, 7.3], [-10.9, 2.23, 7.67], [-8.92, 4.43, 9.87], [-10.91, 1.74, 10.22], [-8.91, 2.77, 12.91], [-10.9, 0.07, 13.26], [-8.91, 2.28, 15.5], [-10.9, 0.56, 15.85], [-8.91, 3.87, 18.5], [-10.9, 2.14, 18.84], [-8.91, 4.36, 21.09], [-10.9, 1.66, 21.43], [-8.8, 2.75, 24.14], [-10.91, 0.13, 24.46], [-8.81, 2.41, 26.7], [-11.35, 1.22, 27.93], [-10.06, -2.57, 40.7], [-8.76, 2.83, 40.32], [-10.91, 4.03, 40.1], [-10.88, -0.45, 39.96], [-1.18, 5.22, 38.37], [-10.05, -2.62, 38.31], [-0.3, 2.97, 38.21], [-10.9, 4.03, 37.65], [-8.74, 2.83, 36.6], [-10.43, -1.63, 36.13], [-0.66, 3.89, 35.91], [-9.56, 4.98, 35.85], [-11.76, -2.64, 34.21], [-8.69, 2.97, 34.09], [-10.85, 3.95, 33.93], [-0.74, 3.92, 33.52], [-10.42, -1.7, 32.47], [-9.08, 3.97, 31.69], [-11.33, -3.99, 31.78], [-11.44, 0.4, 31.72], [-10.55, 2.67, 30.13], [-10.74, -1.78, 30.11], [-0.82, 3.9, 29.79], [-11.36, -4.02, 29.38], [-1.15, 0.75, 40.7], [-11.73, 1.73, 40.32], [-1.99, 7.35, 40.1], [-1.97, 2.87, 39.96], [-4.15, 4.11, 38.37], [-1.14, 0.7, 38.31], [-3.27, 1.86, 38.21], [-1.99, 7.35, 37.65], [-11.71, 1.72, 36.6], [-1.52, 1.69, 36.13], [-3.63, 2.79, 35.91], [-0.65, 8.3, 35.85], [-2.88, 0.69, 34.2], [-11.76, 1.76, 34.17], [-1.97, 7.29, 33.96], [-3.65, 2.85, 33.52], [-1.52, 1.62, 32.45], [-0.27, 7.1, 31.91], [-2.38, -0.63, 31.76], [-2.37, 3.78, 31.73], [-1.61, 6.14, 29.97], [-1.59, 1.63, 30.04], [-3.62, 2.91, 29.77], [-2.35, -0.55, 29.31], [-4.12, -0.35, 40.7], [-2.82, 5.05, 40.32], [-4.96, 6.24, 40.1], [-4.94, 1.76, 39.96], [-7.12, 3.01, 38.37], [-4.11, -0.4, 38.31], [-6.24, 0.76, 38.21], [-4.96, 6.24, 37.65], [-2.8, 5.04, 36.6], [-4.49, 0.58, 36.13], [-6.6, 1.68, 35.91], [-3.62, 7.19, 35.85], [-5.82, -0.34, 34.17], [-2.89, 5.09, 34.17], [-4.96, 6.27, 33.92], [-6.59, 1.82, 33.44], [-4.46, 0.6, 32.41], [-3.21, 6.03, 31.9], [-5.29, -1.61, 31.69], [-5.18, 2.81, 31.72], [-4.42, 5.13, 30.02], [-4.35, 0.65, 30.02], [-6.4, 1.97, 29.82], [-5.15, -1.57, 29.19], [-7.09, -1.46, 40.7], [-5.79, 3.94, 40.32], [-7.94, 5.14, 40.1], [-7.91, 0.65, 39.96], [-10.09, 1.9, 38.37], [-7.08, -1.51, 38.31], [-9.21, -0.35, 38.21], [-7.93, 5.14, 37.65], [-5.77, 3.94, 36.6], [-7.46, -0.52, 36.13], [-9.57, 0.58, 35.91], [-6.59, 6.08, 35.85], [-8.71, -1.41, 34.1], [-5.81, 4.06, 34.14], [-7.91, 5.2, 33.85], [-9.62, 0.75, 33.33], [-7.39, -0.44, 32.31], [-6.14, 5.02, 31.83], [-8.18, -2.62, 31.54], [-8.13, 1.72, 31.58], [-7.28, 4.1, 29.92], [-7.14, -0.28, 29.69], [-9.54, 0.38, 30.09], [-8.6, -2.17, 29.16]], "relaxed_positions_A": [[-4.96, 3.97, 7.3], [-6.94, 2.23, 7.67], [-4.96, 4.43, 9.87], [-6.94, 1.74, 10.22], [-4.95, 2.77, 12.91], [-6.93, 0.07, 13.26], [-4.95, 2.28, 15.5], [-6.93, 0.56, 15.85], [-4.95, 3.87, 18.5], [-6.93, 2.14, 18.84], [-4.95, 4.36, 21.09], [-6.93, 1.66, 21.43], [-4.88, 2.83, 24.09], [-7.01, -0.01, 24.61], [-5.05, 2.11, 26.69], [-7.09, 0.49, 27.11], [-4.96, -0.46, 7.3], [-6.94, -2.19, 7.67], [-4.96, 0.01, 9.87], [-6.94, 6.16, 10.22], [-4.95, -1.66, 12.91], [-6.93, 4.5, 13.26], [-4.95, 6.71, 15.5], [-6.93, 4.98, 15.85], [-4.95, -0.56, 18.5], [-6.93, -2.28, 18.84], [-4.95, -0.07, 21.09], [-6.93, 6.08, 21.43], [-4.98, -1.77, 24.19], [-6.83, 4.48, 24.62], [-4.89, 6.92, 26.92], [-7.06, 4.33, 27.28], [-1.0, 3.97, 7.3], [-2.98, 2.23, 7.67], [-1.0, 4.43, 9.87], [-2.98, 1.74, 10.22], [-0.99, 2.77, 12.91], [-2.97, 0.07, 13.26], [-0.99, 2.28, 15.5], [-2.97, 0.56, 15.85], [-0.99, 3.87, 18.5], [-2.97, 2.14, 18.84], [-0.99, 4.36, 21.09], [-2.97, 1.66, 21.43], [-1.03, 2.96, 23.98], [-3.03, -0.01, 24.23], [-1.12, 2.25, 26.5], [-2.99, 0.4, 26.78], [-1.0, 8.39, 7.3], [-2.98, 6.66, 7.67], [-1.0, 0.01, 9.87], [-2.98, 6.16, 10.22], [-0.99, 7.2, 12.91], [-2.97, 4.5, 13.26], [-0.99, 6.71, 15.5], [-2.97, 4.98, 15.85], [-0.99, 8.3, 18.5], [-2.97, 6.57, 18.84], [-0.99, -0.07, 21.09], [-2.97, 6.08, 21.43], [-0.92, 7.19, 23.94], [-3.01, 4.58, 24.42], [-0.92, 7.19, 26.48], [-3.01, 5.16, 27.67], [-8.92, -0.46, 7.3], [-10.9, -2.19, 7.67], [-8.92, 0.01, 9.87], [-10.91, -2.69, 10.22], [-8.91, -1.66, 12.91], [-10.9, 4.5, 13.26], [-8.91, -2.14, 15.5], [-10.9, -3.87, 15.85], [-8.91, -0.56, 18.5], [-10.9, -2.28, 18.84], [-8.91, -0.07, 21.09], [-10.9, -2.77, 21.43], [-9.08, -1.49, 23.92], [-10.75, 4.53, 24.31], [-8.77, -2.54, 26.94], [-11.17, -3.91, 26.76], [-8.92, 3.97, 7.3], [-10.9, 2.23, 7.67], [-8.92, 4.43, 9.87], [-10.91, 1.74, 10.22], [-8.91, 2.77, 12.91], [-10.9, 0.07, 13.26], [-8.91, 2.28, 15.5], [-10.9, 0.56, 15.85], [-8.91, 3.87, 18.5], [-10.9, 2.14, 18.84], [-8.91, 4.36, 21.09], [-10.9, 1.66, 21.43], [-8.79, 2.75, 24.11], [-10.92, 0.13, 24.5], [-8.81, 2.43, 26.7], [-11.27, 1.21, 27.95], [-10.09, -2.5, 40.72], [-8.79, 2.9, 40.34], [-10.94, 4.09, 40.12], [-10.91, -0.39, 39.98], [-1.21, 5.29, 38.4], [-10.08, -2.55, 38.33], [-0.33, 3.04, 38.23], [-10.93, 4.09, 37.67], [-8.77, 2.89, 36.63], [-10.46, -1.57, 36.15], [-0.69, 3.96, 35.93], [-9.59, 5.04, 35.87], [-11.79, -2.6, 34.24], [-8.7, 3.02, 34.12], [-10.87, 3.98, 33.96], [-0.74, 3.95, 33.54], [-10.41, -1.7, 32.49], [-9.13, 4.02, 31.73], [-11.39, -3.97, 31.81], [-11.44, 0.41, 31.74], [-10.59, 2.71, 30.17], [-10.67, -1.77, 30.13], [-0.78, 3.89, 29.8], [-11.31, -3.99, 29.4], [-1.18, 0.82, 40.72], [-11.76, 1.79, 40.34], [-2.02, 7.41, 40.12], [-2.0, 2.93, 39.98], [-4.18, 4.18, 38.4], [-1.17, 0.77, 38.33], [-3.3, 1.93, 38.23], [-2.02, 7.41, 37.67], [-11.75, 1.79, 36.63], [-1.55, 1.75, 36.15], [-3.66, 2.85, 35.93], [-0.68, 8.36, 35.87], [-2.92, 0.73, 34.23], [-11.81, 1.79, 34.2], [-2.0, 7.34, 33.99], [-3.67, 2.89, 33.53], [-1.54, 1.66, 32.48], [-0.29, 7.1, 31.94], [-2.4, -0.6, 31.79], [-2.35, 3.81, 31.74], [-1.58, 6.15, 30.0], [-1.57, 1.64, 30.03], [-3.62, 2.91, 29.79], [-2.33, -0.54, 29.32], [-4.15, -0.29, 40.72], [-2.85, 5.11, 40.34], [-4.99, 6.31, 40.12], [-4.97, 1.83, 39.98], [-7.15, 3.07, 38.4], [-4.14, -0.34, 38.33], [-6.27, 0.82, 38.23], [-4.99, 6.31, 37.67], [-2.83, 5.11, 36.63], [-4.52, 0.65, 36.15], [-6.63, 1.75, 35.93], [-3.65, 7.26, 35.87], [-5.84, -0.29, 34.19], [-2.91, 5.13, 34.18], [-4.98, 6.33, 33.95], [-6.63, 1.87, 33.46], [-4.48, 0.63, 32.42], [-3.22, 6.06, 31.92], [-5.31, -1.58, 31.73], [-5.21, 2.82, 31.72], [-4.44, 5.14, 30.08], [-4.36, 0.64, 30.01], [-6.45, 1.97, 29.84], [-5.17, -1.59, 29.21], [-7.12, -1.39, 40.72], [-5.82, 4.01, 40.34], [-7.97, 5.2, 40.12], [-7.94, 0.72, 39.98], [-10.12, 1.97, 38.4], [-7.11, -1.45, 38.33], [-9.25, -0.28, 38.23], [-7.96, 5.2, 37.67], [-5.8, 4.0, 36.63], [-7.49, -0.46, 36.15], [-9.6, 0.64, 35.93], [-6.62, 6.15, 35.87], [-8.71, -1.35, 34.13], [-5.8, 4.1, 34.16], [-7.92, 5.24, 33.89], [-9.64, 0.79, 33.37], [-7.41, -0.38, 32.34], [-6.14, 5.03, 31.87], [-8.14, -2.55, 31.61], [-8.16, 1.76, 31.58], [-7.33, 4.16, 29.94], [-7.17, -0.31, 29.72], [-9.53, 0.4, 30.09], [-8.53, -2.37, 29.2]], "largest_force_eV_per_A": 0.066}, "notes_on_the_results": {"warnings": ["The joined cell has rearranged, moving an atom of Sn in SnS by 1.2 Å, and another search could end elsewhere.", "Alone, the slab of IrSi has rearranged, moving an atom of Si by 1.7 Å. Its bare levels are that slab's, and the work is measured against it.", "The joined cell is the search's own, and wasn't started again from the lower bare film, so it may not be the lowest. A lower one would have a higher work, and could have another line-up and dipole.", "The comparison with measurements had each search's own bare slabs and joined cell, so it doesn't test a work that is found this way.", "The comparison with measurements had no search of the whole zone, and took every spin–orbit shift from r²SCAN, so it doesn't test how the edges of SnS are found here."]}, "run_times": ["structure search with the learned potential PET-MAD and D3 (192 atoms): 374 s on 16 vCPUs (AMD EPYC).", "r²SCAN+rVV10 potentials and edges of a bulk crystal in our DFT code (8 atoms): 8 s on 16 vCPUs (Intel Xeon).", "HSE06 band edges of a bulk crystal in our DFT code (8 atoms): 20 s on 16 vCPUs (Intel Xeon).", "r²SCAN+rVV10 relaxation of a slab in our DFT code, 3 runs (96 to 192 atoms): 130 to 1,400 s each on 16 vCPUs (Intel Xeon).", "r²SCAN+rVV10 single point of a slab in our DFT code (192 atoms): 464 s on 60 vCPUs (AMD EPYC).", "r²SCAN+rVV10 single point of a slab in our DFT code, 2 runs (96 atoms): 150 to 252 s each on 16 vCPUs (Intel Xeon).", "r²SCAN+rVV10 relaxation of the film that starts from the table's slab in our DFT code (96 atoms): 97 s on 16 vCPUs (Intel Xeon).", "r²SCAN+rVV10 single point of the film that starts from the table's slab in our DFT code (96 atoms): 116 s on 16 vCPUs (Intel Xeon).", "HSE06 band edges of SnS, at listed points and over the zone, in our DFT code (8 atoms): 13 s on 16 vCPUs (AMD EPYC)."]}